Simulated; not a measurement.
{"formula": "Ta3Te4", "space_group": "C2/m", "property": "Bader charges", "method": {"name": "r²SCAN, with Bader's analysis of the density", "program": "our DFT code", "known_error": "In our tests on over 100 crystals, our DFT code's and VASP's mean charges of an element differed by 0.01 e in the median, and by about 0.3 e at most, in perchlorates, where our DFT code's match a calculation with all the electrons."}, "notes": ["Sites are numbered by element in the order of the structure's list, and are given only where an element's atoms differ by 0.05 e or more.", "A Bader charge is not an oxidation state: in a salt it's usually smaller, and in an alloy it also counts how the atoms share the space.", "Our own script averages the atoms' charges, and gives any maximum of the density on a bond between two like atoms of a non-metal or metalloid to those atoms.", "Electrons between the atoms, as in an electride, count as an atom's unless the density has a maximum there.", "The values leave out spin–orbit coupling.", "The remaining notes are on the crystal's structure and ground state.", "The magnetic orders were compared without spin–orbit coupling, which is strong on Ta, and can change which is lowest."], "caution": "The crystal's structure or ground state is in some doubt; see the notes after the results.", "structure": {"cell": {"a": 15.066, "b": 3.621, "c": 6.814, "beta": 114.56}, "sites": [["Ta", "2a", 0, 0, 0], ["Ta", "4i", 0.2551, 0, 0.3374], ["Te", "4i", 0.0987, 0, 0.4463], ["Te", "4i", 0.3598, 0, 0.026]], "relaxed_in": "r²SCAN", "starting_structure": "a guess, made by putting other elements into a known structure and scaling its cell"}, "values": {"mean_charges_e": {"Ta": 1.05, "Te": -0.79}, "charges_of_unlike_sites_e": {"Ta1": 1.17, "Ta2": 1.0, "Te1": -0.73, "Te2": -0.85}, "mean_basin_volumes_Å3": {"Ta": 16.7, "Te": 29.7}}, "ground_state": {"method": "r²SCAN", "program": "our DFT code", "energy_above_hull_meV_per_atom": 140, "magnetic_order": "antiferromagnetic"}, "notes_on_the_results": {"notes": ["The remaining notes are on the crystal's structure and ground state.", "Another structure of this formula, one built by analogy with a form of Nb₃Te₄, in space group P6_3/m, lies 78 meV per atom below the crystal.", "Only some starts reach its moments, and DFT often gives such a metal moments that the real one lacks, so this one's may not be real."]}, "run_times": {"this_property": ["Our DFT code, r²SCAN single point with Bader charges (14 atoms, 360 k-points, spin-polarised): 2.0 min on 16 vCPUs (AMD EPYC)."]}}